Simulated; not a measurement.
{"formula": "Rb5Tc2O6", "space_group": "C2/c", "property": "orbital make-up of the electronic states", "method": {"name": "r²SCAN, with Löwdin's projections of the states", "program": "our DFT code", "known_error": "In our tests on 61 crystals, our DFT code and VASP agreed within 0.05 eV on a centre and 1 point on a share nine times in ten, but another choice of orbitals often changes a share by 10 to 60% of itself, and typically moves a centre by 0.1 eV, or by 0.3 for an early metal's d and 0.7 for a metal's p."}, "notes": ["Our DFT code projects the states on free atoms' orbitals, made orthogonal by Löwdin's method, and our own script averages over energy, so counts and shares are approximate.", "A shell's centre is the mean energy of the middle 80% of its filled states, over all its element's atoms, and its marks are the means around their 10% and 90% points. Its count includes its share of the bonds, so a formally empty shell has one too.", "What a shell has below the lowest energy that is counted, as in the 2s bands of N, O and F, is left out, so its count can be short.", "Energies are from the valence-band top, and states are counted down to −12 eV, or −17 for Rb 4p. A shell may have gaps between its marks, so its centre is a mean and needn't be a level. Weight in a distant band can pull a mark far out, and the centre too.", "The shares of the highest filled and the lowest empty state are means over any states that are degenerate with them. Those within 0.3 eV can differ, since a flatter band nearby can outweigh that state.", "The rest of the states lies in shells that aren't named, such as most elements' outer s, or in no orbital, as between the atoms. Most metals' empty p shells aren't projected on, so their neighbours' counts and shares take in part of that weight.", "These states are calculated without spin–orbit coupling, which would split Rb 4p.", "The remaining notes are on the crystal's structure and ground state.", "r²SCAN can choose the wrong magnetic order, or give one to a crystal that really has none."], "caution": "The crystal's structure or ground state is in some doubt; see the notes after the results.", "structure": {"cell": {"a": 11.343, "b": 7.611, "c": 13.314, "beta": 106.18}, "sites": [["Rb", "4e", 0, 0.0999, 0.25], ["Rb", "8f", 0.0668, 0.2511, 0.0021], ["Rb", "8f", 0.1566, 0.4039, 0.723], ["Tc", "8f", 0.2436, 0.389, 0.4682], ["O", "8f", 0.0828, 0.416, 0.3873], ["O", "8f", 0.1539, 0.0674, 0.6162], ["O", "8f", 0.2123, 0.0277, 0.9133]], "relaxed_in": "r²SCAN", "starting_structure": "a guess, made by putting other elements into another crystal's structure, and relaxing or resizing it with learned potentials"}, "values": {"filled_shells": {"Rb 4p": {"electrons_per_atom": 5.9, "centre_eV": -12.75, "lower_mark_eV": -13.2, "upper_mark_eV": -12.4}, "Tc 4d": {"electrons_per_atom": 5.1, "centre_eV": -4.94, "lower_mark_eV": -6.5, "upper_mark_eV": -1.1}, "O 2p": {"electrons_per_atom": 5.0, "centre_eV": -4.84, "lower_mark_eV": -6.4, "upper_mark_eV": -2.9}}, "shares_within_0.3_eV_of_the_valence_band_top_percent": {"Tc 4d": 59, "O 2p": 33, "the rest": 8}, "shares_within_0.3_eV_of_the_conduction_band_bottom_percent": {"Tc 4d": 61, "O 2p": 29, "the rest": 11}, "shares_of_the_highest_filled_state_percent": {"Tc 4d": 60, "O 2p": 36, "the rest": 4}, "shares_of_the_lowest_empty_state_percent": {"Tc 4d": 61, "O 2p": 27, "the rest": 13}, "other_spins_edge_below_the_valence_band_top_eV": 1.23, "other_spins_edge_above_the_conduction_band_bottom_eV": 0.17, "top_and_bottom_have_opposite_spins": false}, "ground_state": {"method": "r²SCAN", "program": "our DFT code", "energy_above_hull_meV_per_atom": 0, "magnetic_order": "ferromagnetic", "kind_of_order_is_decided_in_this_method": false}, "notes_on_the_results": {"notes": ["The highest energy at which Rb 4p holds most of the states is −12.28 eV, and the next band begins 5.60 eV above that.", "The remaining notes are on the crystal's structure and ground state.", "The crystal's relaxation began in space group P1 with 26 atoms in the primitive cell, and ended within 0.03 Å of the higher symmetry of space group C2/c.", "The magnetic order is undecided, since the lowest states are too close to rank with confidence.", "The gap depends on the order: in r²SCAN and on the same k-points, another state, with opposed spins and no net moment, has a gap that is 0.13 eV wider.", "In r²SCAN, a gap as narrow as this crystal's is often half the real one, or less."]}, "run_times": {"this_property": ["Our DFT code, r²SCAN single point with density of states (26 atoms, 75 k-points, 405-point k-mesh for the density of states, spin-polarised): 9.2 min on 16 vCPUs (AMD EPYC)."]}}